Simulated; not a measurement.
{"title": "N dissolved in RhSi, between its sites and at its vacancies", "series": ["Light impurities in RhSi, at Rh vacancies", "Light impurities in RhSi, at Si vacancies", "Light impurities in RhSi, between the sites", "N in silicides, at vacancies", "N in silicides, between the sites"], "method": "Plane-wave PAW DFT in VASP 6.6.1, in a neutral periodic cell of the ideal crystal, of fixed size, with no spin–orbit coupling. The supercells have no spin, though PBEsol tested the guest's main structures for a moment. The learned potentials PET-OMat-S 1.0 and PET-MAD-S 1.6 proposed structures and shaped the optimiser's steps, and give none of the values. r²SCAN relaxed them with quicker settings: a coarse 2×2×2 k-mesh, a smearing of 0.2 eV, a cutoff of 400 eV, and softer PAW datasets, some with fewer semicore shells. Those also gave the guest's force constants, by central differences with the host held still. Its final energies are single points at 500 eV, with the recommended or harder datasets, on a 5×5×5 mesh in the coarse mesh's density (Harris's energy), extrapolated from a smearing of 0.1 eV to none. For those each structure was given any symmetry that it had within 0.1 Å, and stretched to those datasets' lattice, which was relaxed at 800 eV. r²SCAN+rVV10, PBEsol and RPBE gave single points at those structures on the coarse mesh, stretched to each one's own lattice (for r²SCAN+rVV10 only to first order, by the pressure), and take r²SCAN's correction for the mesh and its force constants. Each relaxed its own gases and elements.", "search": "Each potential relaxed the guest from starts all over the crystal and within 2.8 Å of each vacancy, and shook the lowest forms. Forms with a neighbour of another element in the vacancy, and the guest at that neighbour's site, were also sought. r²SCAN screened the unlike low ones by single points, and relaxed the likeliest. A lower form can be missed, and the guest meets no other defect or guest. Twenty random cases were searched again, harder and from another seed but with the same potentials. They gave no lower interstitial, and one trap that was 0.04 eV lower. ", "definitions": "A solution energy is that of putting one guest atom in the crystal, in the lowest form found, and is positive where that costs energy. It's static unless it has the zero-point energies, of the guest and the gas alone. At a vacancy the guest may take the empty site or lie beside it, and the removed atom joins its own pure element (face-centred cubic Rh; diamond-cubic Si), so those energies are lower in a crystal that is poor in that element, and the sites are not for one equilibrium. A binding energy is that gained when an interstitial guest meets a vacancy that is already there. A solubility is the guests per host atom in equilibrium with 1 bar of each named gas, for an ideal gas and guests that don't meet. Above about −2 it only says how far the guest's activity must fall for the solution to be dilute, and any compound that the guest forms with the host would cap it. Values at a temperature count the guest's own harmonic vibrations and its equivalent places, but not the host's vibrations, expansion, melting or changes of phase, which can be worth a decade or two. A relaxation volume is the defect's swelling of the crystal at a fixed shape: the rise in the cell's pressure times its volume, over the bulk modulus for an even scaling of the perfect crystal. A free crystal's can differ much where the crystal is anisotropic or its atoms shift under pressure, and a small one even in sign. The strain energy is roughly what the even swelling would release, and hasn't been taken off.", "known_errors": "We found no sound measurement for this sort of guest and host, so these values are unchecked. In tests, a still finer mesh moved solution and binding energies by up to 0.07 eV (6%) in eight cases, harder datasets at 600 eV by up to 0.04 eV (1%) in six, and a self-consistent density moved five solution energies by up to 0.03 eV (1%). Seventeen metals' vacancies were within 3% of a second program's. The fine mesh's own correction can be 0.6 eV (20 to 60%), so the other methods, which borrow it, aren't wholly independent. The cell's size wasn't tested. Relaxation volumes come from the coarse mesh, and were up to 12% off for five interstitials, and probably about 20% for copper's vacancy, though one doubtful test gave 50%.", "host": {"name": "RhSi", "structure": "MnP type", "space_group": "Pnma (62)", "r²SCAN lattice constants, Å": [5.548, 3.093, 6.38], "r²SCAN bulk modulus, under a uniform stretch with no relaxation, GPa": 228, "supercell": "96 sites, about 11 Å or more from their images", "formation energy, eV per atom": {"r²SCAN": -0.84, "r²SCAN+rVV10": -0.85, "PBEsol": -0.89, "RPBE": -0.8}, "r²SCAN mean Bader charges, e": {"Rh": -0.83, "Si": 0.83}}, "forms": {"as an interstitial": {"solution energy, eV": {"from N₂ gas": {"static": {"r²SCAN": 2.06, "r²SCAN+rVV10": 1.99, "PBEsol": 1.97, "RPBE": 2.36}, "with zero-point energies": {"r²SCAN": 2.1, "r²SCAN+rVV10": 2.03, "PBEsol": 2.01, "RPBE": 2.4}}, "from NH₃, leaving H₂": {"static": {"r²SCAN": 3.05, "r²SCAN+rVV10": 2.99, "PBEsol": 3.19, "RPBE": 3.18}, "with zero-point energies": {"r²SCAN": 2.65, "r²SCAN+rVV10": 2.58, "PBEsol": 2.8, "RPBE": 2.79}}}, "agreement": "r²SCAN, r²SCAN+rVV10, PBEsol and RPBE put the static solution energy from N₂ gas from 1.97 to 2.36 eV, a spread of 19% of r²SCAN's value.", "log₁₀ of the solubility in this form": {"under N₂": {"100 °C": {"r²SCAN": -32.9, "r²SCAN+rVV10": -31.9, "PBEsol": -31.7, "RPBE": -37.0}, "400 °C": {"r²SCAN": -20.4, "r²SCAN+rVV10": -19.9, "PBEsol": -19.8, "RPBE": -22.7}, "800 °C": {"r²SCAN": -14.6, "r²SCAN+rVV10": -14.3, "PBEsol": -14.2, "RPBE": -16.0}}, "under NH₃ and H₂": {"100 °C": {"r²SCAN": -36.1, "r²SCAN+rVV10": -35.3, "PBEsol": -38.2, "RPBE": -38.0}, "400 °C": {"r²SCAN": -19.7, "r²SCAN+rVV10": -19.2, "PBEsol": -20.8, "RPBE": -20.7}, "800 °C": {"r²SCAN": -11.9, "r²SCAN+rVV10": -11.6, "PBEsol": -12.6, "RPBE": -12.5}}}, "r²SCAN's lowest form": {"form": "The guest lies 1.23 Å from the nearest site, which is one of Si.", "guest's nearest atoms' distances, Å": {"Si": [1.72, 1.8, 1.8], "Rh": [2.01]}, "guest's Bader charge, e": -2.06, "guest's Bader volume, Å³": 10.9, "quanta of the guest's vibrations, meV": [62, 72, 96], "relaxation volume, Å³": 9.7, "strain energy of the fixed cell, eV": 0.05, "atoms around the guest (x y z from it, Å)": "Si 1.47 0.00 -0.91; Si -0.98 1.50 0.12; Si -0.98 -1.50 0.12; Rh 0.12 0.00 2.01; Rh 0.07 1.63 -2.24; Rh 0.07 -1.63 -2.24; Rh -2.72 0.00 1.19; Rh 2.91 0.00 1.10; Si 1.09 3.09 -0.56; Si 1.09 -3.09 -0.56; Rh -2.72 1.53 -1.49; Rh -2.72 -1.53 -1.49; Si -1.65 0.00 -3.05; Rh 0.08 3.04 1.67; Rh 0.08 -3.04 1.67"}}, "at the Rh vacancy": {"lone vacancy's formation energy, eV": {"r²SCAN": 2.95, "r²SCAN+rVV10": 3.01, "PBEsol": 2.87, "RPBE": 2.73}, "solution energy, with the making of the vacancy, eV": {"from N₂ gas": {"static": {"r²SCAN": 2.84, "r²SCAN+rVV10": 2.77, "PBEsol": 2.76, "RPBE": 3.11}, "with zero-point energies": {"r²SCAN": 2.87, "r²SCAN+rVV10": 2.8, "PBEsol": 2.79, "RPBE": 3.14}}, "from NH₃, leaving H₂": {"static": {"r²SCAN": 3.84, "r²SCAN+rVV10": 3.77, "PBEsol": 3.99, "RPBE": 3.93}, "with zero-point energies": {"r²SCAN": 3.42, "r²SCAN+rVV10": 3.36, "PBEsol": 3.59, "RPBE": 3.53}}}, "binding energy, eV": {"static": {"r²SCAN": 2.17, "r²SCAN+rVV10": 2.23, "PBEsol": 2.08, "RPBE": 1.98}, "with zero-point energies": {"r²SCAN": 2.18, "r²SCAN+rVV10": 2.23, "PBEsol": 2.09, "RPBE": 1.99}}, "agreement": "r²SCAN, r²SCAN+rVV10, PBEsol and RPBE put the static binding energy from 1.98 to 2.23 eV, a spread of 12% of r²SCAN's value.", "log₁₀ of the vacancies per host atom that would trap half of the guests": {"100 °C": {"r²SCAN": -29.7, "r²SCAN+rVV10": -30.5, "PBEsol": -28.5, "RPBE": -27.2}, "400 °C": {"r²SCAN": -16.6, "r²SCAN+rVV10": -17.0, "PBEsol": -15.9, "RPBE": -15.2}, "800 °C": {"r²SCAN": -10.6, "r²SCAN+rVV10": -10.8, "PBEsol": -10.1, "RPBE": -9.7}}, "in r²SCAN": {"form": "The guest lies 1.18 Å from the nearest site, which is one of Rh. Site with no atom of its own within 0.7 Å: Rh (1.2 Å from the guest).", "guest's nearest atoms' distances, Å": {"Si": [1.75, 1.85, 1.85], "Rh": [2.27]}, "guest's Bader charge, e": -2.13, "guest's Bader volume, Å³": 12.8, "quanta of the guest's vibrations, meV": [64, 72, 80], "relaxation volume, Å³": -0.8, "strain energy of the fixed cell, eV": 0.0, "atoms around the guest (x y z from it, Å)": "Si 0.72 0.00 1.60; Si -1.21 1.39 0.24; Si -1.21 -1.39 0.24; Rh 2.20 0.00 -0.56; Si 1.39 -1.62 -2.07; Si 1.39 1.62 -2.07; Rh -3.09 0.00 -0.53; Rh -0.33 1.71 2.75; Rh -0.33 -1.71 2.75; Rh -0.33 -3.16 -1.13; Rh -0.33 3.16 -1.13; Si 0.66 3.12 1.12; Si 0.66 -3.12 1.12; Si -2.05 0.00 -2.73"}}, "at the Si vacancy": {"lone vacancy's formation energy, eV": {"r²SCAN": 3.05, "r²SCAN+rVV10": 3.2, "PBEsol": 3.27, "RPBE": 2.77}, "solution energy, with the making of the vacancy, eV": {"from N₂ gas": {"static": {"r²SCAN": 4.01, "r²SCAN+rVV10": 4.0, "PBEsol": 4.16, "RPBE": 4.19}, "with zero-point energies": {"r²SCAN": 4.0, "r²SCAN+rVV10": 3.99, "PBEsol": 4.15, "RPBE": 4.19}}, "from NH₃, leaving H₂": {"static": {"r²SCAN": 5.0, "r²SCAN+rVV10": 5.0, "PBEsol": 5.39, "RPBE": 5.01}, "with zero-point energies": {"r²SCAN": 4.55, "r²SCAN+rVV10": 4.55, "PBEsol": 4.95, "RPBE": 4.58}}}, "binding energy, eV": {"static": {"r²SCAN": 1.1, "r²SCAN+rVV10": 1.19, "PBEsol": 1.08, "RPBE": 0.94}, "with zero-point energies": {"r²SCAN": 1.14, "r²SCAN+rVV10": 1.23, "PBEsol": 1.13, "RPBE": 0.98}}, "agreement": "r²SCAN, r²SCAN+rVV10, PBEsol and RPBE put the static binding energy from 0.94 to 1.19 eV, a spread of 23% of r²SCAN's value.", "log₁₀ of the vacancies per host atom that would trap half of the guests": {"100 °C": {"r²SCAN": -15.9, "r²SCAN+rVV10": -17.2, "PBEsol": -15.8, "RPBE": -13.8}, "400 °C": {"r²SCAN": -9.2, "r²SCAN+rVV10": -9.9, "PBEsol": -9.1, "RPBE": -8.0}, "800 °C": {"r²SCAN": -6.1, "r²SCAN+rVV10": -6.5, "PBEsol": -6.1, "RPBE": -5.4}}, "in r²SCAN": {"form": "The guest lies 0.89 Å from the nearest site, which is one of Si. Site with no atom of its own within 0.7 Å: Si (0.9 Å from the guest).", "guest's nearest atoms' distances, Å": {"Si": [1.86, 1.86], "Rh": [2.24, 2.36, 2.36]}, "guest's Bader charge, e": -1.62, "guest's Bader volume, Å³": 12.1, "quanta of the guest's vibrations, meV": [35, 47, 60], "relaxation volume, Å³": -1.6, "strain energy of the fixed cell, eV": 0.0, "atoms around the guest (x y z from it, Å)": "Si -1.13 -1.40 -0.48; Si -1.13 1.40 -0.48; Rh -0.12 0.00 -2.24; Rh -0.17 1.55 1.77; Rh -0.17 -1.55 1.77; Rh 2.61 0.00 -1.53; Si 0.87 -3.07 0.21; Si 0.87 3.07 0.21; Rh -2.91 0.00 -1.51; Si -1.92 0.00 2.68; Rh 2.61 1.65 1.19; Rh 2.61 -1.65 1.19; Rh -2.94 -1.53 1.12; Rh -2.94 1.53 1.12"}}}, "run_times": ["a perfect crystal, relaxed in r²SCAN in VASP, 4 runs (1 to 8 atoms): 74 to 798 s each on 32 vCPUs (AMD EPYC, Intel Xeon).", "a perfect crystal, relaxed in PBEsol in VASP, 3 runs (1 to 8 atoms): 35 to 871 s each on 32 vCPUs (AMD EPYC).", "a perfect crystal, relaxed in RPBE in VASP, 3 runs (1 to 8 atoms): 33 to 581 s each on 32 vCPUs (AMD EPYC, Intel Xeon).", "a perfect crystal, relaxed in r²SCAN+rVV10 in VASP, 3 runs (1 to 8 atoms): 77 to 952 s each on 32 vCPUs (AMD EPYC).", "a reference gas, relaxed in r²SCAN in VASP, with its vibrations, 3 runs (2 to 4 atoms): 197 to 542 s each on 16 vCPUs (AMD EPYC).", "a reference gas, relaxed in PBEsol in VASP, with its vibrations, 3 runs (2 to 4 atoms): 131 to 211 s each on 16 vCPUs (AMD EPYC).", "a reference gas, relaxed in RPBE in VASP, with its vibrations, 3 runs (2 to 4 atoms): 90 to 210 s each on 16 vCPUs (AMD EPYC).", "a reference gas, relaxed in r²SCAN+rVV10 in VASP, with its vibrations, 3 runs (2 to 4 atoms): 550 to 1,448 s each on 16 vCPUs (AMD EPYC).", "single points in r²SCAN and r²SCAN+rVV10 in VASP, with Bader charges by critic2, and r²SCAN's levels on the fine mesh, 9 runs (95 to 97 atoms): 2,313 to 5,625 s each on 32 vCPUs (AMD EPYC, Intel Xeon).", "a PBEsol single point in VASP, on the coarse mesh, 9 runs (95 to 97 atoms): 356 to 962 s each on 16 vCPUs (AMD EPYC, Intel Xeon).", "a RPBE single point in VASP, on the coarse mesh, 9 runs (95 to 97 atoms): 444 to 993 s each on 16 vCPUs (AMD EPYC, Intel Xeon).", "a search for forms and paths with the learned potential PET-OMat-S 1.0, which only proposes structures (97 atoms): 1,264 s on 8 vCPUs (Intel Xeon).", "a search for forms and paths with the learned potential PET-MAD-S 1.6, which only proposes structures (97 atoms): 1,270 s on 8 vCPUs (AMD EPYC).", "the choice of the next runs, with any further paths from the learned potential PET-OMat-S 1.0, 4 runs: 1 to 2 s each on 4 vCPUs (AMD EPYC, Intel Xeon).", "a r²SCAN single point in VASP, to screen a proposed structure, 35 runs (95 to 97 atoms): 291 to 695 s each on 16 vCPUs (AMD EPYC, Intel Xeon).", "a r²SCAN relaxation in VASP, with the guest's force constants, 5 runs (96 to 97 atoms): 1,020 to 2,125 s each on 32 vCPUs (AMD EPYC, Intel Xeon).", "a r²SCAN search for a saddle in VASP, with the guest's force constants and a descent to its ends, 3 runs (97 atoms): 2,191 to 11,307 s each on 32 vCPUs (AMD EPYC, Intel Xeon).", "PBEsol single points in VASP, with and without spin, 4 runs (96 to 97 atoms): 828 to 1,568 s each on 16 vCPUs (AMD EPYC, Intel Xeon).", "a search for single sites' forms with the learned potential PET-MAD-S 1.6, which only proposes structures, 2 runs (95 atoms): 319 to 357 s each on 4 vCPUs (AMD EPYC).", "a search for single sites' forms with the learned potential PET-OMat-S 1.0, which only proposes structures, 2 runs (95 atoms): 219 to 347 s each on 4 vCPUs (AMD EPYC).", "a r²SCAN relaxation in VASP, 2 runs (95 atoms): 449 to 1,461 s each on 32 vCPUs (AMD EPYC, Intel Xeon).", "a search for the guest's forms at a vacancy with the learned potential PET-OMat-S 1.0, which only proposes structures, 4 runs (96 atoms): 179 to 418 s each on 8 vCPUs (AMD EPYC, Intel Xeon).", "a search for the guest's forms at a vacancy with the learned potential PET-MAD-S 1.6, which only proposes structures, 2 runs (96 atoms): 170 to 255 s each on 8 vCPUs (AMD EPYC, Intel Xeon)."]}